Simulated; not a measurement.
{"material": "Cc Ga₂S₃(010) on R-3m AgScO₂(11-20)", "family": "junctions of semiconductors and insulators", "design": {"substrate": "AgScO2", "film": "Ga2S3", "fit": 1}, "method": "One abrupt interface between two stoichiometric slabs in vacuum, at 0 K, with the film strained to the substrate. Indices are on the axes of each space group's standard setting. Each crystal was relaxed beforehand in r²SCAN+rVV10 in VASP. The learned potential PET-MAD ranked its faces and endings, and with D3 chose the arrangement, and but for magnetic metals and some other magnets set the film's thinning and inner displacements and each slab's far face, which DFT holds as they are. r²SCAN+rVV10 in our DFT code (PAW, 480 eV, dipole correction) relaxed up to 6 Å on each side of the interface, and the same atoms of each slab alone, for up to three pairs of endings. The values are those of the pair with the highest work of separation less the cost of its two cuts, which is the potential's less what the bare slabs gain in DFT. That pair's bare film is then compared, by its shape, with a table, made once beforehand, of the substrates that this library's calculations relaxed for the same cut of its face. Here the most like of them lies clearly above the lowest in a cell that tiles this one, of those with no more paired anions. So the film is also started from that lowest slab, strained to fit, and relaxed and run in the same way as the search's. It ends 0.23 J/m² lower, so the work of separation, the film's bare levels and the dipole are that film's. The field that carries the film's band edges to the interface in the joined cell is still fitted with the search's own film. Band edges are those of the unstrained bulk crystals in HSE06, plus any spin–orbit shift, lined up by the atoms' potentials in each slab's middle, and followed to the interface along any field there. The spin–orbit shifts of AgScO₂ and Ga₂S₃ are from r²SCAN in VASP.", "check_against_measurements": {"summary": "The valence offsets were compared with published measurements on 103 pairs, whatever face was measured, and the conduction offsets on 40, many of them derived from measured gaps. They were 0.91 and 0.93 eV off (root mean square). Half of the valence offsets were within 0.38 eV, but 19 missed by over 1 eV, and the worst by 3.9 eV. Sorted afterwards, those with a face that is said to be made neutral by a partly filled plane, or with a warning of a field, did no better than predicting no change, and those with a gap of over 6 eV were about 1.2 eV off. The work and the dipole are unchecked. About a fifth of the library was added after this comparison: most of its magnets, ordered alloys and semimetals, every crystal of over 24 atoms, and those with Pr, Nd or a noble gas.", "properties": {"valence offset": {"bar": "missed, with a mean error in a change of 0.92 eV, against a bar of 0.35 and 1.76 for predicting no change", "least_change_taken_as_resolved": "0.95 eV"}, "conduction offset": {"bar": "missed, with a mean error in a change of 0.70 eV, against a bar of 0.35 and 1.42 for predicting no change", "least_change_taken_as_resolved": "0.95 eV"}}}, "known_limit": "Our DFT code often warns that a k-mesh, which is shifted off Γ, lacks the crystal's symmetry. For 107 bulk crystals with that warning, the HSE06 gaps were within 0.1 eV of VASP's. Its effect on the slabs is untested.", "warnings": ["Nothing tests how far the two crystals would react in time, or whether this interface could be grown. Other faces, endings or oxygen contents can give very different values."], "caution": "Some of these results are doubtful; see the notes after them.", "substrate": {"formula": "AgScO2", "space_group": "R-3m", "lattice_lengths_A": [3.199, 3.199, 18.572], "face": "(11-20)", "cells_in_the_ending": 1, "outer_planes_before_relaxing": "AgScO₂, AgScO₂ at 1.6 Å", "on_the_relaxed_bare_face": "each element's outermost atom lies at a depth of 0.0 Å for O, 0.1 Å for Ag and 0.1 Å for Sc", "hse06_gap_eV": 3.52, "r2scan_rvv10_gap_without_spin_orbit_coupling_eV": 2.52, "spin_orbit_coupling_included": true, "bare_ionisation_energy_eV": 5.53, "bare_electron_affinity_eV": 2.01}, "film": {"formula": "Ga2S3", "space_group": "Cc", "lattice_lengths_A": [11.11, 6.403, 7.027], "face": "(010)", "cells_in_the_ending": 1, "outer_planes_before_relaxing": "GaS, GaS₂ at 2.1 Å (the cut goes through a plane of Ga₂S₃, and leaves it partly filled, with GaS)", "on_the_relaxed_bare_face": "each element's outermost atom lies at a depth of 0.0 Å for S and 0.9 Å for Ga", "note": "The lattice lengths are the unstrained crystal's, and the bare levels the strained film's.", "hse06_gap_eV": 2.98, "r2scan_rvv10_gap_without_spin_orbit_coupling_eV": 2.33, "spin_orbit_coupling_included": true, "bare_ionisation_energy_eV": 7.08, "bare_electron_affinity_eV": 4.11}, "fit": "1 cell of Ga₂S₃(010) on 2 of AgScO₂(11-20), with [001] along [2-201], in 68.6 Å² and 156 atoms; the film is strained by +3.0% and −0.4% in the plane and −0.4% along its normal", "values": {"valence_offset_eV": 1.17, "conduction_offset_eV": 0.62, "work_of_separation_J_per_m2": 0.68, "shortest_distance_across_A": 1.87, "interface_dipole_eV": 2.72, "alignment": "staggered (type II), with the lower conduction edge in AgScO₂ and the higher valence edge in Ga₂S₃"}, "standard_errors": {}, "definitions": {"valence_offset_eV": "The film's valence edge less the substrate's.", "conduction_offset_eV": "The film's conduction edge less the substrate's.", "work_of_separation_J_per_m2": "The energy to part the interface into two relaxed slabs, with the film still strained.", "shortest_distance_across_A": "The shortest distance between an atom of the substrate and one of the film.", "interface_dipole_eV": "How far joining raises the film's levels against the substrate's, from where a common vacuum level puts them."}, "search": ["the learned potential PET-MAD, with D3's dispersion, relaxed 32 placings, and has a work of separation of 0.92 J/m² for this one, against its own bare slabs", "AgScO₂ ends, before relaxing and in one cell of its face, in AgScO₂, AgScO₂ at 1.6 Å", "Ga₂S₃ ends, before relaxing and in one cell of its face, in GaS, GaS₂ at 2.1 Å (the cut goes through a plane of Ga₂S₃, and leaves it partly filled, with GaS)"], "other_endings": [], "bonding": "shortest distance across 1.87 Å (Ga–O, the film's atom first); contacts within 1.17 times their covalent radii and 0.7 Å of both atoms' shortest: Ga–O 2.9 per nm² at 1.87–1.95 Å, S–Sc 1.5 per nm² at 2.69 Å, S–Ag 1.5 per nm² at 2.90 Å", "structure": {"cell_A": [[-3.694, 6.191, 0.0], [-7.389, -6.191, 0.0], [0.0, 0.0, 53.76]], "symbols": "Ag Sc O O Ag Sc O O Ag Sc O O Ag Sc O O Ag Sc O O Ag Sc O O Ag Sc O O Ag Sc O O Ag Sc O O Ag Sc O O Ag Sc O O Ag Sc O O Ag Sc O O Ag Sc O O Ag Sc O O Ag Sc O O Ag Sc O O Ag Sc O O Ag Sc O O Ag Sc O O Ag Sc O O Ag Sc O O Ag Sc O O Ag Sc O O S Ga S S Ga Ga S S S Ga Ga S S S Ga Ga S S S Ga Ga S S S Ga Ga S S S Ga Ga S S S Ga Ga S S S Ga Ga S S S Ga Ga S S S Ga Ga S S S Ga Ga S S Ga S", "substrate_atoms": 96, "positions_from_the_learned_potential_A": [[-2.77, -0.01, 7.1], [-6.47, -3.1, 7.11], [-8.16, -2.06, 6.98], [-2.93, 2.04, 6.99], [-3.7, 6.19, 8.63], [-1.85, 3.09, 8.41], [-3.69, 4.12, 8.53], [-7.39, -4.13, 8.53], [-2.77, -0.0, 10.15], [-6.47, -3.1, 10.16], [-8.31, -2.08, 10.12], [-2.77, 2.08, 10.12], [-0.0, 0.0, 11.71], [-1.85, 3.1, 11.71], [-3.69, 4.12, 11.71], [-7.39, -4.12, 11.71], [-2.77, 0.0, 13.31], [-6.47, -3.1, 13.31], [-8.31, -2.07, 13.31], [-2.77, 2.07, 13.31], [-0.0, 0.0, 14.91], [-1.85, 3.1, 14.91], [-3.69, 4.12, 14.91], [-7.39, -4.12, 14.91], [-2.77, 0.0, 16.51], [-6.47, -3.1, 16.51], [-8.31, -2.07, 16.51], [-2.77, 2.07, 16.51], [-0.0, 0.0, 18.11], [-1.85, 3.1, 18.11], [-3.69, 4.12, 18.11], [-7.39, -4.12, 18.11], [-2.77, -0.0, 19.69], [-6.46, -3.1, 19.71], [-8.3, -2.05, 19.69], [-2.77, 2.09, 19.7], [-7.4, -6.17, 21.29], [-9.22, -3.04, 21.25], [-3.72, 4.13, 21.32], [-7.4, -4.09, 21.27], [-2.81, -0.04, 22.72], [-6.46, -3.11, 22.98], [-8.35, -2.15, 22.98], [-2.8, 2.02, 22.73], [-5.64, 0.13, 24.47], [-1.76, 2.69, 24.31], [-3.49, 3.86, 24.51], [-7.39, -4.34, 24.31], [-8.31, -0.01, 7.1], [-4.62, 3.09, 7.11], [-2.62, -2.06, 6.98], [-8.47, 2.04, 6.99], [-5.54, -0.0, 8.63], [-7.39, 3.09, 8.41], [-5.54, -2.07, 8.53], [-5.54, 2.06, 8.53], [-8.31, -0.0, 10.15], [-4.62, 3.09, 10.16], [-2.77, -2.08, 10.12], [-8.31, 2.08, 10.12], [-5.54, 0.0, 11.71], [-3.69, -3.1, 11.71], [-5.54, -2.07, 11.71], [-5.54, 2.07, 11.71], [-8.31, 0.0, 13.31], [-4.62, 3.1, 13.31], [-2.77, -2.07, 13.31], [-8.31, 2.07, 13.31], [-5.54, 0.0, 14.91], [-3.69, -3.1, 14.91], [-5.54, -2.07, 14.91], [-5.54, 2.07, 14.91], [-8.31, 0.0, 16.51], [-4.62, 3.1, 16.51], [-2.77, -2.07, 16.51], [-8.31, 2.07, 16.51], [-5.54, 0.0, 18.11], [-3.69, -3.1, 18.11], [-5.54, -2.07, 18.11], [-5.54, 2.07, 18.11], [-8.31, 0.0, 19.69], [-4.62, 3.09, 19.7], [-2.77, -2.09, 19.72], [-8.31, 2.06, 19.71], [-5.54, -0.03, 21.3], [-7.4, 3.06, 21.29], [-5.52, -2.1, 21.3], [-5.54, 2.06, 21.33], [-8.29, -0.04, 22.95], [-4.62, 3.11, 22.88], [-2.77, -2.08, 22.9], [-8.26, 2.08, 23.01], [-3.6, 5.99, 24.5], [-3.81, -2.89, 24.44], [-5.51, -1.94, 24.34], [-5.71, 2.29, 24.7], [-7.08, -2.55, 46.78], [-8.08, -0.88, 45.89], [-7.72, -5.42, 44.58], [-7.93, 1.17, 45.2], [-7.38, -3.15, 44.56], [-9.31, 0.32, 43.64], [-5.71, 3.9, 43.49], [-5.64, -2.28, 43.5], [-9.37, -1.93, 44.2], [-1.67, -0.21, 43.02], [-5.77, -2.96, 41.43], [-5.89, 0.86, 41.48], [-2.31, 1.2, 41.52], [-9.51, 0.86, 41.42], [-5.78, 3.22, 41.36], [-3.94, 0.16, 40.43], [-7.71, -2.25, 40.35], [-3.98, 4.03, 40.34], [-3.98, -2.17, 40.21], [-7.65, 0.08, 40.24], [-4.0, 3.21, 38.3], [-7.73, -5.27, 38.28], [-7.67, 0.96, 38.23], [-4.03, 0.87, 38.22], [-7.63, -2.92, 38.12], [-9.48, 0.17, 37.26], [-5.88, 3.96, 37.15], [-5.82, -2.13, 37.14], [-9.58, -2.17, 37.1], [-2.15, 0.12, 37.08], [-5.84, -2.98, 35.11], [-5.88, 0.92, 35.09], [-2.13, 0.96, 35.04], [-9.58, 0.87, 35.03], [-5.79, 3.27, 34.93], [-3.94, 0.17, 34.07], [-7.73, -2.23, 33.96], [-3.98, 4.06, 33.95], [-4.04, -2.17, 33.91], [-7.69, 0.12, 33.89], [-3.97, 3.17, 31.94], [-7.63, -5.26, 32.01], [-7.65, 0.92, 31.84], [-4.01, 0.83, 31.85], [-7.63, -2.94, 31.73], [-9.46, 0.15, 30.8], [-5.87, 3.92, 30.83], [-6.0, -1.91, 30.6], [-9.59, -2.21, 30.71], [-2.05, 0.09, 30.83], [-5.4, -3.27, 29.04], [-5.85, 0.99, 28.19], [-1.95, 0.93, 28.82], [-9.43, 0.82, 28.64], [-5.66, 3.2, 28.62], [-3.78, 0.23, 27.85], [-4.1, 4.24, 27.47], [-3.98, -2.19, 27.56], [-4.33, 2.77, 25.87], [-3.1, 0.82, 25.69]], "relaxed_positions_A": [[-2.77, -0.01, 7.1], [-6.47, -3.1, 7.11], [-8.16, -2.06, 6.98], [-2.93, 2.04, 6.99], [-3.7, 6.19, 8.63], [-1.85, 3.09, 8.41], [-3.69, 4.12, 8.53], [-7.39, -4.13, 8.53], [-2.77, -0.0, 10.15], [-6.47, -3.1, 10.16], [-8.31, -2.08, 10.12], [-2.77, 2.08, 10.12], [0.0, 0.0, 11.71], [-1.85, 3.1, 11.71], [-3.69, 4.12, 11.71], [-7.39, -4.12, 11.71], [-2.77, 0.0, 13.31], [-6.47, -3.1, 13.31], [-8.31, -2.07, 13.31], [-2.77, 2.07, 13.31], [0.0, 0.0, 14.91], [-1.85, 3.1, 14.91], [-3.69, 4.12, 14.91], [-7.39, -4.12, 14.91], [-2.77, 0.0, 16.51], [-6.47, -3.1, 16.51], [-8.31, -2.07, 16.51], [-2.77, 2.07, 16.51], [0.0, 0.0, 18.11], [-1.85, 3.1, 18.11], [-3.69, 4.12, 18.11], [-7.39, -4.12, 18.11], [-2.77, -0.0, 19.69], [-6.46, -3.1, 19.71], [-8.3, -2.05, 19.68], [-2.77, 2.09, 19.69], [-7.4, -6.17, 21.31], [-9.22, -3.04, 21.26], [-3.72, 4.14, 21.32], [-7.4, -4.1, 21.27], [-2.79, -0.04, 22.72], [-6.46, -3.1, 22.97], [-8.35, -2.14, 22.97], [-2.8, 2.02, 22.72], [-5.62, 0.13, 24.43], [-1.76, 2.69, 24.3], [-3.48, 3.87, 24.5], [-7.39, -4.35, 24.28], [-8.31, -0.01, 7.1], [-4.62, 3.09, 7.11], [-2.62, -2.06, 6.98], [-8.47, 2.04, 6.99], [-5.54, -0.0, 8.63], [-7.39, 3.09, 8.41], [-5.54, -2.07, 8.53], [-5.54, 2.06, 8.53], [-8.31, -0.0, 10.15], [-4.62, 3.09, 10.16], [-2.77, -2.08, 10.12], [-8.31, 2.08, 10.12], [-5.54, 0.0, 11.71], [-3.69, -3.1, 11.71], [-5.54, -2.07, 11.71], [-5.54, 2.07, 11.71], [-8.31, 0.0, 13.31], [-4.62, 3.1, 13.31], [-2.77, -2.07, 13.31], [-8.31, 2.07, 13.31], [-5.54, 0.0, 14.91], [-3.69, -3.1, 14.91], [-5.54, -2.07, 14.91], [-5.54, 2.07, 14.91], [-8.31, 0.0, 16.51], [-4.62, 3.1, 16.51], [-2.77, -2.07, 16.51], [-8.31, 2.07, 16.51], [-5.54, 0.0, 18.11], [-3.69, -3.1, 18.11], [-5.54, -2.07, 18.11], [-5.54, 2.07, 18.11], [-8.31, 0.01, 19.69], [-4.62, 3.09, 19.7], [-2.77, -2.09, 19.72], [-8.31, 2.06, 19.7], [-5.54, -0.03, 21.33], [-7.4, 3.06, 21.3], [-5.52, -2.1, 21.29], [-5.53, 2.06, 21.33], [-8.3, -0.04, 22.95], [-4.62, 3.11, 22.89], [-2.78, -2.09, 22.89], [-8.26, 2.07, 23.0], [-3.62, 5.98, 24.44], [-3.81, -2.91, 24.43], [-5.49, -1.94, 24.32], [-5.7, 2.3, 24.69], [-7.09, -2.56, 46.8], [-8.09, -0.89, 45.9], [-7.73, -5.43, 44.59], [-7.93, 1.16, 45.22], [-7.39, -3.16, 44.58], [-9.32, 0.31, 43.65], [-5.72, 3.89, 43.51], [-5.65, -2.29, 43.52], [-9.38, -1.95, 44.21], [-1.67, -0.23, 43.03], [-5.78, -2.97, 41.44], [-5.9, 0.85, 41.5], [-2.32, 1.19, 41.54], [-9.52, 0.85, 41.43], [-5.79, 3.21, 41.37], [-3.95, 0.14, 40.45], [-7.72, -2.27, 40.37], [-3.99, 4.01, 40.35], [-3.99, -2.18, 40.22], [-7.66, 0.06, 40.25], [-4.01, 3.2, 38.31], [-7.74, -5.28, 38.29], [-7.68, 0.95, 38.24], [-4.04, 0.85, 38.23], [-7.64, -2.94, 38.13], [-9.49, 0.16, 37.27], [-5.89, 3.95, 37.16], [-5.83, -2.14, 37.15], [-9.59, -2.19, 37.11], [-2.16, 0.1, 37.09], [-5.85, -2.99, 35.12], [-5.89, 0.91, 35.1], [-2.14, 0.95, 35.06], [-9.59, 0.85, 35.05], [-5.79, 3.25, 34.94], [-3.95, 0.16, 34.08], [-7.74, -2.24, 33.98], [-3.99, 4.05, 33.97], [-4.04, -2.19, 33.92], [-7.7, 0.1, 33.9], [-3.97, 3.16, 31.95], [-7.64, -5.28, 32.02], [-7.67, 0.92, 31.86], [-4.02, 0.82, 31.86], [-7.64, -2.96, 31.75], [-9.47, 0.14, 30.82], [-5.87, 3.91, 30.84], [-6.01, -1.92, 30.62], [-9.59, -2.22, 30.73], [-2.06, 0.08, 30.85], [-5.4, -3.27, 29.07], [-5.86, 0.99, 28.18], [-1.96, 0.92, 28.84], [-9.43, 0.82, 28.66], [-5.67, 3.19, 28.63], [-3.79, 0.21, 27.86], [-4.12, 4.25, 27.46], [-3.99, -2.19, 27.58], [-4.33, 2.77, 25.87], [-3.1, 0.82, 25.69]], "largest_force_eV_per_A": 0.067}, "notes_on_the_results": {"warnings": ["Ga₂S₃'s bare levels, and so the dipole, are those of its partly filled plane, and may be far from a real surface's. So may the line-up, where the crystals hardly bond.", "Alone, the slab of Ga₂S₃ has rearranged, moving an atom of S by 3.7 Å. Its bare levels are that slab's, and the work is measured against it.", "The joined cell is the search's own, and wasn't started again from the lower bare film, so it may not be the lowest. A lower one would have a higher work, and could have another line-up and dipole.", "The comparison with measurements had each search's own bare slabs and joined cell, so it doesn't test a work that is found this way."]}, "run_times": ["structure search with the learned potential PET-MAD and D3 (156 atoms): 371 s on 16 vCPUs (AMD EPYC).", "r²SCAN+rVV10 potentials and edges of a bulk crystal in our DFT code, 2 runs (4 to 10 atoms): 5 to 16 s each on 16 vCPUs (AMD EPYC, Intel Xeon).", "HSE06 band edges of a bulk crystal in our DFT code, 2 runs (4 to 10 atoms): 9 to 13 s each on 16 vCPUs (AMD EPYC).", "r²SCAN+rVV10 relaxation of a slab in our DFT code, 3 runs (60 to 156 atoms): 45 to 277 s each on 16 vCPUs (Intel Xeon).", "r²SCAN+rVV10 single point of a slab in our DFT code, 3 runs (60 to 156 atoms): 59 to 178 s each on 16 vCPUs (Intel Xeon).", "r²SCAN+rVV10 relaxation of the film that starts from the table's slab in our DFT code (60 atoms): 514 s on 16 vCPUs (Intel Xeon).", "r²SCAN+rVV10 single point of the film that starts from the table's slab in our DFT code (60 atoms): 67 s on 16 vCPUs (Intel Xeon).", "HSE06 band edges of AgScO₂, at listed points and over the zone, in our DFT code (4 atoms): 11 s on 16 vCPUs (AMD EPYC).", "HSE06 band edges of Ga₂S₃, at listed points and over the zone, in our DFT code (10 atoms): 22 s on 16 vCPUs (AMD EPYC)."]}